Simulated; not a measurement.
{"formula": "FrAgPaS3", "space_group": "Cmcm", "property": "effective masses", "method": {"name": "r²SCAN+rVV10 without spin–orbit coupling or phonons, as the bare bands' conductivity masses, averaged over each edge's carriers at 300 K", "program": "The DFT code and BoltzTraP2 26.3.1"}, "notes": ["A carrier's mass is the harmonic mean over directions.", "The distance to the next band is the least at one k-point, among the states within 0.1 eV of the edge.", "The moments are held in their order, which a real crystal may have lost at 300 K. Another order, even of nearly the same energy, can halve or double a heavy mass.", "Values are capped at 50 mₑ. A heavier mass is only rough, and the interpolation's noise can make it far too light.", "In reality an actinide's 5f bands are much changed by spin–orbit coupling and by correlation, which are left out, so the figures for any edge that is made of them are only a rough guide.", "The remaining notes are on the crystal's structure and ground state.", "Nearly all the compounds of Fr from which the hull is built are copies of like elements' compounds, so a missing competing phase is likelier than usual.", "Few compounds of Pa have been made, so a missing competing phase is likelier than usual.", "A partly filled 5f shell has several states in r²SCAN, and a calculation can end in one that is up to 0.1 eV per atom above the lowest, with another gap and another ranking of the magnetic orders.", "r²SCAN puts the filled 5f levels of protactinium too high and the empty ones too low, so the real gap may be much wider than r²SCAN's.", "With spin–orbit coupling a gap in r²SCAN+rVV10 is usually too narrow, so it needn't be nearer the real one than the gap without.", "r²SCAN+rVV10 can choose the wrong magnetic order, or give one to a crystal that really has none."], "caution": "Some of these results are doubtful; see the notes after them.", "values": {"electron_mass_mₑ": 8.0, "electron_masses_by_direction_mₑ": {"along a": 4.1, "along c": 11, "along b": 29}, "electron_density_of_states_mass_mₑ": 11, "effective_density_of_conduction_states_at_300_K_per_cm3": 8.7e+20, "distance_to_the_next_conduction_band_of_its_spin_eV": 0.0, "hole_mass_mₑ": "over 50", "hole_masses_by_direction_mₑ": {"along a": 40, "along c": "over 50", "along b": "over 50"}, "hole_density_of_states_mass_mₑ": 24, "effective_density_of_valence_states_at_300_K_per_cm3": 3e+21, "distance_to_the_next_valence_band_of_its_spin_eV": 0.0}, "structure": {"cell": {"a": 4.162, "b": 15.401, "c": 10.63}, "sites": [["Fr", "4c", 0, 0.2589, 0.25], ["Ag", "4c", 0, 0.5443, 0.25], ["Pa", "4a", 0, 0, 0], ["S", "4c", 0, 0.9469, 0.25], ["S", "8f", 0, 0.3842, 0.5393]], "relaxed_in": "r²SCAN+rVV10", "starting_structure": "a guess, made by putting other elements into another crystal's structure, with its cell estimated from like compounds, by learned potentials and a fit to DFT's volumes"}, "ground_state": {"method": "r²SCAN+rVV10", "program": "dft", "energy_above_hull_meV_per_atom": 48, "magnetic_order": "antiferromagnetic"}, "notes_on_the_results": {"notes": ["Holes: 40.0 mₑ along a, 88 along c and 480 along b, with a harmonic mean of 78. Their density-of-states mass, with all bands and valleys, is 24.4 mₑ. At the edge's own wavevector, the next band of its spin lies 0.01 eV lower. Among the states within 0.1 eV of the edge, that vertical distance falls to zero.", "The gap of these bands, 0.82 eV, is well under HSE06's, 2.62, so their edges may be other states than the real ones, or have other shapes.", "The magnetic cell is twice as large as the crystal's primitive cell. That folds the bands, so the next band can be the same one, brought from another wavevector.", "The remaining notes are on the crystal's structure and ground state.", "The ground state's moments on protactinium are the spins alone, without the orbital moments that spin–orbit coupling brings. The real moments on protactinium, and their order, may be quite different, or they may vanish.", "The ground state's band edges weren't searched for again with spin–orbit coupling, so its gap with that may be too wide."], "on_the_method": {"known_error": "We have no test on magnets or on bands as narrow as its electrons' and holes', whose masses depend strongly on the functional, and whose real carriers often hop as small polarons."}}, "run_times": {"this_property": ["r²SCAN+rVV10 single point with band energies, 6 runs (24 atoms, 60 k-points, spin-polarised): from 6.6 min (bands at 32 k-points) to 16 min (bands at 320 k-points) on 16 vCPUs, summing to 59 min.", "BoltzTraP2, band interpolation and Boltzmann transport (24 atoms, 24 bands, 370 irreducible k-points): 9 s on 4 vCPUs (AMD EPYC).", "Together these used 16 vCPU-hours."]}}